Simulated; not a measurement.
{"subject": "Diffusion of Sc along the Σ11 (113)[1-10] symmetric tilt boundary of Rh (fcc)", "series": ["Solutes and the host's own atoms diffusing along the Σ11 (113)[1-10] symmetric tilt boundary of Rh (fcc), in which the moving element changes", "Diffusion of Sc along grain boundaries of Rh (fcc), in which the boundary changes", "Diffusion of Sc along the Σ11 (113)[1-10] symmetric tilt boundary of metals, in which the host changes"], "method": "Plane-wave PAW r²SCAN, at a cutoff of 450 eV, with no spin–orbit coupling, zero-point energy, tunnelling or entropy. The periodic cell has 168 sites and one defect, 8.9 Å from its images. Its size is fixed, as are the atoms at its second boundary, 13.9 Å away. The perfect crystal's cell has 108 sites, and meshes that are about as dense. A learned potential proposed the defect's forms and the hops between them, some of several atoms at once, within about 4.5 Å of the boundary. An optimiser of ours then relaxed on r²SCAN's forces the forms that might be lowest, and the forms and saddles of the lowest routes, aiming at 0.03 eV/Å, on 5 k-points and with a Gaussian smearing of 0.25 eV. Those runs had no spin. It passed by those of the host's hops that the potential, corrected by the case's DFT results, put about 0.3 eV or more under their route's top. Hops in which atoms pass from site to site in a ring round the cell were left out. Each relaxed hop was traced from end to end, in steps that move no atom by more than about 1 Å, so a short one may have no points but its ends and its top. No frequencies were calculated. Each energy is a single point on 24 k-points, with a search for lower electronic states, extrapolated from a smearing of 0.15 eV. There the program solves a few k-points and interpolates to the rest, and the search's trials take a coarser mesh. The other methods are such single points on r²SCAN's deciding structures, on 24 k-points, scaled to their own volume of Rh: PBEsol (360 eV, lengths × 0.9943) and RPBE (360 eV, lengths × 1.0142). Lengths, charges and moments are r²SCAN's. A route is a chain of hops that carries Sc on without end, at least partly along the named direction, and its migration barrier is its highest point over that defect's lowest form. A guest and its vacancy or extra atom travel together, within about half the cell's width, so routes on which they part are left out. Each activation energy counts from the lowest state in its own cell, so where the boundary binds the mover it can have a higher one than the crystal and still carry more. An activation energy adds the cost of forming that defect from the lowest state of Sc in the same cell, with the host's atoms taken from or given to the perfect crystal.", "known_errors": "In random cases without a gap, a second search, twice as hard and on another potential, changed the easiest direction's value by 0.03 eV on average (2% of the mean value), and by over 0.1 eV in 4 of 32, and the other direction's by 0.02 eV on average (1% of the mean value), and by over 0.1 eV in 3 of 32. In tests, mostly of metals' grain boundaries, a new search in a cell of about twice the area changed the easiest direction's value by 0.15 eV on average (8% of the mean value), and by over 0.1 eV in 7 of 12, and the other direction's by 0.13 eV on average (6% of the mean value), and by over 0.1 eV in 3 of 11. One ordered boundary or interface at 0 K isn't a real one, which is more disordered and has many routes.", "lab_check": "This sort missed its lab check, of activation energies in metals. Differences between guests in one metal were off by 0.41 eV, or 148% of their measured size. Differences between metals' self-diffusion were off by 0.50 eV, or 54% of their measured size. Most guests' measurements are of the triple product, which includes segregation, and were compared with the route's top over the guest in the perfect crystal. The median of three of our higher-energy boundaries stood for a polycrystal. Each was taken in its easiest direction, though a real polycrystal needs the harder ones too.", "clean_boundary": {"method": "r²SCAN", "crystal": "fcc", "sigma": 11, "disorientation_deg": 50.48, "energy_J_m2": 0.515, "excess_volume_A": 0.12, "work_of_separation_J_m2": 4.86, "roomiest_hole_radius_A": 2.05, "roomiest_hole_radius_in_the_bulk_A": 1.9, "repeat_in_coincidence_cells": 1, "found_by": "A search of 3,020 trials on interatomic potentials, ranked by the learned PET-MAD, varied the grains' slide, the boundary's number of atoms and its repeat, at the crystal's composition. r²SCAN relaxed the lowest candidates, and this is the lowest of those that ended soundly, or the simplest that ties with it."}, "in_the_perfect_crystal": [{"defect": "Sc on a site", "searched": {"PET-MAD": {"starts": 5, "forms": 1}, "r²SCAN": {"forms": 1}}, "forms": [{"form": "A", "Sc": {"neighbours_A": {"Rh": [2.71, 2.71, 2.71, 2.71, 2.71, 2.71, 2.71, 2.71, 2.71, 2.71, 2.71, 2.71]}, "next_atom_beyond_those_A": 3.78, "Voronoi_volume_A3": 14.1, "from_the_nearest_Rh_site_A": 0.0, "Bader_charge_e": 1.57}, "over_the_lowest_form_eV": {"r²SCAN": 0.0}}], "lowest_form_over_the_lowest_state_of_Sc_here_eV": {"r²SCAN": 0.0, "PBEsol": 0.0, "RPBE": 0.0}}, {"defect": "Sc in place of Rh, with one Rh vacancy", "searched": {"PET-MAD": {"starts": 20, "forms": 4, "paths": 8}, "r²SCAN": {"forms": 3, "paths": 2}}, "forms": [{"form": "A", "Sc": {"neighbours_A": {"Rh": [2.69, 2.69, 2.69, 2.69, 2.71, 2.71, 2.73, 2.73, 2.73, 2.73, 2.73, 2.78]}, "next_atom_beyond_those_A": 3.75, "Voronoi_volume_A3": 14.2, "from_the_nearest_Rh_site_A": 0.05, "Bader_charge_e": 1.58}, "emptiest_Rh_site_before_it_was_emptied": {"neighbours_A": {"Rh": [2.69, 2.69, 2.69, 2.69, 2.69, 2.69, 2.69, 2.69, 2.69, 2.69, 2.69, 2.69]}, "next_atom_beyond_those_A": 3.8, "Voronoi_volume_A3": 13.7}, "nearest_atom_to_that_site_now_A": 2.59, "Sc_to_that_A": 5.32, "over_the_lowest_form_eV": {"r²SCAN": 0.0}}, {"form": "B", "Sc": {"neighbours_A": {"Rh": [2.65, 2.65, 2.65, 2.65, 2.71, 2.71, 2.79, 2.79, 2.79, 2.79, 2.87]}, "next_atom_beyond_those_A": 3.61, "Voronoi_volume_A3": 15.7, "from_the_nearest_Rh_site_A": 0.19, "Bader_charge_e": 1.59}, "emptiest_Rh_site_before_it_was_emptied": {"neighbours_A": {"Rh": [2.69, 2.69, 2.69, 2.69, 2.69, 2.69, 2.69, 2.69, 2.69, 2.69, 2.69, 2.69]}, "next_atom_beyond_those_A": 3.8, "Voronoi_volume_A3": 13.7}, "nearest_atom_to_that_site_now_A": 2.5, "Sc_to_that_A": 2.5, "over_the_lowest_form_eV": {"r²SCAN": 0.03}}, {"form": "C", "Sc": {"neighbours_A": {"Rh": [2.7, 2.7, 2.71, 2.71, 2.71, 2.71, 2.72, 2.72, 2.72, 2.72, 2.73, 2.73]}, "next_atom_beyond_those_A": 3.78, "Voronoi_volume_A3": 14.1, "from_the_nearest_Rh_site_A": 0.01, "Bader_charge_e": 1.57}, "emptiest_Rh_site_before_it_was_emptied": {"neighbours_A": {"Rh": [2.69, 2.69, 2.69, 2.69, 2.69, 2.69, 2.69, 2.69, 2.69, 2.69, 2.69, 2.69]}, "next_atom_beyond_those_A": 3.8, "Voronoi_volume_A3": 13.7}, "nearest_atom_to_that_site_now_A": 2.63, "Sc_to_that_A": 4.65, "over_the_lowest_form_eV": {"r²SCAN": 0.16}}], "lowest_form_over_the_lowest_state_of_Sc_here_eV": {"r²SCAN": 1.69, "PBEsol": 1.92, "RPBE": 1.58}, "main_hops": [{"hop": 1, "between_forms": ["B", "B"], "atoms_that_move_A": [["Sc", 2.3]], "Sc_at_the_top": {"neighbours_A": {"Rh": [2.47, 2.47, 2.47, 2.47]}, "next_atom_beyond_those_A": 2.96, "Voronoi_volume_A3": 17.5, "Bader_charge_e": 1.59}, "top_over_its_two_ends_eV": {"r²SCAN": [0.71, 0.71]}, "top_over_the_lowest_form_eV": {"r²SCAN": 0.74}}, {"hop": 2, "between_forms": ["B", "C"], "atoms_that_move_A": [["Rh", 2.59]], "Rh_at_the_top": {"neighbours_A": {"Rh": [2.46, 2.46, 2.47, 2.48]}, "next_atom_beyond_those_A": 2.86, "Voronoi_volume_A3": 17.2, "Bader_charge_e": 0.03}, "top_over_its_two_ends_eV": {"r²SCAN": [1.8, 1.66]}, "top_over_the_lowest_form_eV": {"r²SCAN": 1.83}}], "lowest_route_in_any_direction": {"hops_in_a_repeat": 7, "repeat_A": 2.69, "highest_hop": 2, "migration_barrier_eV": {"r²SCAN": 1.83, "PBEsol": 1.93, "RPBE": 1.66}}}, {"defect": "Sc as an interstitial, or on a site beside an interstitial Rh atom", "not_calculated": "The learned potential put this defect's forms, and any routes that it found, over 1 eV above another's."}], "at_the_boundary": [{"defect": "Sc on a site", "searched": {"PET-MAD": {"starts": 20, "forms": 4}, "r²SCAN": {"forms": 3}}, "forms": [{"form": "A", "Sc": {"height_A": 0.0, "neighbours_A": {"Rh": [2.7, 2.7, 2.73, 2.73, 2.73, 2.73, 2.74, 2.74, 2.82, 2.82, 2.82, 2.82]}, "next_atom_beyond_those_A": 3.75, "Voronoi_volume_A3": 15.0, "from_the_nearest_Rh_site_A": 0.09, "Bader_charge_e": 1.6}, "over_the_lowest_form_eV": {"r²SCAN": 0.0}}, {"form": "B", "Sc": {"height_A": 1.18, "neighbours_A": {"Rh": [2.51, 2.7, 2.7, 2.71, 2.73, 2.73, 2.74, 2.74, 2.74, 2.75, 2.75]}, "next_atom_beyond_those_A": 3.62, "Voronoi_volume_A3": 14.7, "from_the_nearest_Rh_site_A": 0.09, "Bader_charge_e": 1.57}, "over_the_lowest_form_eV": {"r²SCAN": 0.1}}], "lowest_form_over_the_lowest_state_of_Sc_here_eV": {"r²SCAN": 0.0, "PBEsol": 0.0, "RPBE": 0.0}}, {"defect": "Sc in place of Rh, with one Rh vacancy", "searched": {"PET-MAD": {"starts": 103, "forms": 78, "paths": 326}, "r²SCAN": {"forms": 13, "paths": 12, "further_tops_looked_at": 12}}, "forms": [{"form": "A", "Sc": {"height_A": 0.03, "neighbours_A": {"Rh": [2.53, 2.62, 2.63]}, "next_atom_beyond_those_A": 2.95, "Voronoi_volume_A3": 18.6, "from_the_nearest_Rh_site_A": 1.24, "Bader_charge_e": 1.67}, "emptiest_Rh_site_before_it_was_emptied": {"height_A": 1.27, "neighbours_A": {"Rh": [2.53, 2.65, 2.65, 2.65, 2.65, 2.66, 2.69, 2.69, 2.74, 2.74, 2.74]}, "next_atom_beyond_those_A": 3.69, "Voronoi_volume_A3": 14.1}, "nearest_atom_to_that_site_now_A": 1.3, "Sc_to_that_A": 1.3, "over_the_lowest_form_eV": {"r²SCAN": 0.0}}, {"form": "B", "Sc": {"height_A": 1.19, "neighbours_A": {"Rh": [2.51, 2.61, 2.62, 2.67, 2.7, 2.76, 2.84, 2.86, 2.88, 2.99]}, "next_atom_beyond_those_A": 3.31, "Voronoi_volume_A3": 16.3, "from_the_nearest_Rh_site_A": 0.31, "Bader_charge_e": 1.59}, "emptiest_Rh_site_before_it_was_emptied": {"height_A": 1.27, "neighbours_A": {"Rh": [2.53, 2.65, 2.65, 2.65, 2.65, 2.66, 2.69, 2.69, 2.74, 2.74, 2.74]}, "next_atom_beyond_those_A": 3.69, "Voronoi_volume_A3": 14.1}, "nearest_atom_to_that_site_now_A": 2.38, "Sc_to_that_A": 2.38, "over_the_lowest_form_eV": {"r²SCAN": 0.68}}, {"form": "C", "Sc": {"height_A": 0.05, "neighbours_A": {"Rh": [2.68, 2.68, 2.72, 2.73, 2.74, 2.74, 2.77, 2.78, 2.78, 2.79, 2.81]}, "next_atom_beyond_those_A": 3.76, "Voronoi_volume_A3": 15.8, "from_the_nearest_Rh_site_A": 0.08, "Bader_charge_e": 1.59}, "emptiest_Rh_site_before_it_was_emptied": {"height_A": 1.27, "neighbours_A": {"Rh": [2.53, 2.65, 2.65, 2.65, 2.65, 2.66, 2.69, 2.69, 2.74, 2.74, 2.74]}, "next_atom_beyond_those_A": 3.69, "Voronoi_volume_A3": 14.1}, "nearest_atom_to_that_site_now_A": 2.45, "Sc_to_that_A": 2.69, "over_the_lowest_form_eV": {"r²SCAN": 0.85}}, {"form": "D", "Sc": {"height_A": 1.18, "neighbours_A": {"Rh": [2.51, 2.7, 2.71, 2.71, 2.71, 2.72, 2.72, 2.73, 2.74, 2.75, 2.75]}, "next_atom_beyond_those_A": 3.61, "Voronoi_volume_A3": 14.6, "from_the_nearest_Rh_site_A": 0.09, "Bader_charge_e": 1.56}, "emptiest_Rh_site_before_it_was_emptied": {"height_A": 1.27, "neighbours_A": {"Rh": [2.53, 2.65, 2.65, 2.65, 2.65, 2.66, 2.69, 2.69, 2.74, 2.74, 2.74]}, "next_atom_beyond_those_A": 3.69, "Voronoi_volume_A3": 14.1}, "nearest_atom_to_that_site_now_A": 2.4, "Sc_to_that_A": 3.64, "over_the_lowest_form_eV": {"r²SCAN": 0.96}}, {"form": "E", "Sc": {"height_A": 1.11, "neighbours_A": {"Rh": [2.48, 2.66, 2.66, 2.7, 2.71, 2.76, 2.82, 2.82, 2.83, 2.84]}, "next_atom_beyond_those_A": 3.42, "Voronoi_volume_A3": 16.3, "from_the_nearest_Rh_site_A": 0.24, "Bader_charge_e": 1.58}, "emptiest_Rh_site_before_it_was_emptied": {"height_A": 0.0, "neighbours_A": {"Rh": [2.69, 2.69, 2.72, 2.72, 2.72, 2.72, 2.74, 2.74, 2.74, 2.74, 2.74, 2.74]}, "next_atom_beyond_those_A": 3.84, "Voronoi_volume_A3": 14.5}, "nearest_atom_to_that_site_now_A": 2.52, "Sc_to_that_A": 2.52, "over_the_lowest_form_eV": {"r²SCAN": 1.09}}, {"form": "F", "Sc": {"height_A": 1.18, "neighbours_A": {"Rh": [2.51, 2.7, 2.71, 2.71, 2.72, 2.74, 2.74, 2.74, 2.75, 2.75, 2.75]}, "next_atom_beyond_those_A": 3.62, "Voronoi_volume_A3": 14.7, "from_the_nearest_Rh_site_A": 0.09, "Bader_charge_e": 1.57}, "emptiest_Rh_site_before_it_was_emptied": {"height_A": 0.0, "neighbours_A": {"Rh": [2.69, 2.69, 2.72, 2.72, 2.72, 2.72, 2.74, 2.74, 2.74, 2.74, 2.74, 2.74]}, "next_atom_beyond_those_A": 3.84, "Voronoi_volume_A3": 14.5}, "nearest_atom_to_that_site_now_A": 2.62, "Sc_to_that_A": 4.66, "over_the_lowest_form_eV": {"r²SCAN": 1.16}}], "lowest_form_over_the_lowest_state_of_Sc_here_eV": {"r²SCAN": 0.77, "PBEsol": 0.9, "RPBE": 0.71}, "main_hops": [{"hop": 1, "between_forms": ["A", "D"], "atoms_that_move_A": [["Rh", 2.62], ["Sc", 1.16]], "Sc_at_the_top": {"height_A": 1.12, "neighbours_A": {"Rh": [2.47, 2.64, 2.67, 2.69, 2.72, 2.73, 2.76, 2.77, 2.78, 2.79, 2.83]}, "next_atom_beyond_those_A": 3.45, "Voronoi_volume_A3": 14.8, "Bader_charge_e": 1.57}, "top_over_its_two_ends_eV": {"r²SCAN": [1.65, 0.69]}, "top_over_the_lowest_form_eV": {"r²SCAN": 1.65}}, {"hop": 2, "between_forms": ["E", "C"], "atoms_that_move_A": [["Sc", 2.47]], "Sc_at_the_top": {"height_A": 0.66, "neighbours_A": {"Rh": [2.46, 2.46, 2.48, 2.57, 2.86, 2.91, 2.92]}, "next_atom_beyond_those_A": 3.36, "Voronoi_volume_A3": 18.1, "Bader_charge_e": 1.58}, "top_over_its_two_ends_eV": {"r²SCAN": [0.65, 0.9]}, "top_over_the_lowest_form_eV": {"r²SCAN": 1.75}}, {"hop": 3, "between_forms": ["one that isn't listed", "F"], "atoms_that_move_A": [["Rh", 2.69]], "Rh_at_the_top": {"height_A": 0.69, "neighbours_A": {"Rh": [2.34, 2.47, 2.48]}, "next_atom_beyond_those_A": 2.81, "Voronoi_volume_A3": 18.0, "Bader_charge_e": 0.1}, "top_over_the_lowest_form_eV": {"r²SCAN": 2.32}}, {"hop": 4, "between_forms": ["B", "F"], "atoms_that_move_A": [["Rh", 2.66]], "Rh_at_the_top": {"height_A": 0.74, "neighbours_A": {"Rh": [2.4, 2.42, 2.45, 2.61, 2.78, 2.8, 2.84]}, "next_atom_beyond_those_A": 3.27, "Voronoi_volume_A3": 17.3, "Bader_charge_e": -0.01}, "top_over_its_two_ends_eV": {"r²SCAN": [1.71, 1.23]}, "top_over_the_lowest_form_eV": {"r²SCAN": 2.38}}], "lowest_route_along_[1-10]": {"hops_in_a_repeat": 5, "repeat_A": {"[1-10]": 2.69, "[33-2]": 0.0}, "highest_hop": 1, "migration_barrier_eV": {"r²SCAN": 1.65, "PBEsol": 1.75, "RPBE": 1.54}}, "lowest_route_along_[33-2]": {"hops_in_a_repeat": 14, "repeat_A": {"[1-10]": 1.34, "[33-2]": 4.46}, "highest_hop": 4, "migration_barrier_eV": {"r²SCAN": 2.38, "PBEsol": 2.55, "RPBE": 2.19}}}, {"defect": "Sc as an interstitial, or on a site beside an interstitial Rh atom", "not_calculated": "The learned potential put this defect's forms, and any routes that it found, over 1 eV above another's."}], "result": {"in the perfect crystal": {"carried_in_r²SCAN_by": "Sc in place of Rh, with one Rh vacancy", "activation_energy_eV": {"r²SCAN": 3.51, "PBEsol": 3.85, "RPBE": 3.25}}, "along [1-10]": {"carried_in_r²SCAN_by": "Sc in place of Rh, with one Rh vacancy", "activation_energy_eV": {"r²SCAN": 2.42, "PBEsol": 2.65, "RPBE": 2.24}}, "along [33-2]": {"carried_in_r²SCAN_by": "Sc in place of Rh, with one Rh vacancy", "activation_energy_eV": {"r²SCAN": 3.15, "PBEsol": 3.45, "RPBE": 2.89}}, "segregation_energy_eV_negative_if_bound": {"r²SCAN": -0.24, "PBEsol": -0.27, "RPBE": -0.24}, "easiest_top_over_the_lowest_state_in_the_perfect_crystal_eV": {"r²SCAN": 2.18, "PBEsol": 2.38, "RPBE": 2.01}, "easiest_direction_less_the_perfect_crystal_eV": {"r²SCAN": -1.09, "PBEsol": -1.2, "RPBE": -1.0}, "agreement": "The methods agree on the sign. In r²SCAN, PBEsol and RPBE the activation energy is lower along the boundary. They span 0.20 eV, or 17% of the largest.", "with_the_segregation_energy_counted": {"about": "That difference plus the segregation energy is the change in the activation energy of the flux of Sc, while it's dilute and in equilibrium with the perfect crystal. A strongly bound one soon fills its sites, and then gains less.", "easiest_direction_less_the_perfect_crystal_eV": {"r²SCAN": -1.33, "PBEsol": -1.47, "RPBE": -1.24}, "agreement": "The methods agree on the sign. In r²SCAN, PBEsol and RPBE that flux has a lower activation energy along the boundary. They span 0.23 eV, or 16% of the largest."}, "log10_rates": {"about": "The common logarithm of (kT/h) exp(−E/kT), per second, with that activation energy as E. The prefactor is assumed, and entropies and correlation are left out, so it may be off by a few powers of ten.", "at_100_C": {"easiest direction": {"r²SCAN": -19.8, "PBEsol": -22.9, "RPBE": -17.4, "spread": 5.5}, "perfect crystal": {"r²SCAN": -34.5, "PBEsol": -39.1, "RPBE": -31.0, "spread": 8.1}}, "at_400_C": {"easiest direction": {"r²SCAN": -5.0, "PBEsol": -6.7, "RPBE": -3.6, "spread": 3.1}, "perfect crystal": {"r²SCAN": -13.1, "PBEsol": -15.7, "RPBE": -11.2, "spread": 4.5}}}}, "structures": {"of": "Sc in place of Rh, with one Rh vacancy, at the boundary, relaxed in r²SCAN", "cell_A": [[9.4061, 4.4566, 0.0], [0.0, 8.9132, 0.0], [0.0, 0.0, 27.7499]], "boundary_at_z_A": 13.87, "symbols": "Rh Rh Rh Rh Rh Rh Rh Rh Rh Rh Rh Rh Rh Rh Rh Rh Rh Rh Rh Rh Rh Rh Rh Rh Rh Rh Rh Rh Rh Rh Rh Rh Rh Rh Rh Rh Rh Rh Rh Rh Rh Rh Rh Rh Rh Rh Rh Rh Rh Rh Rh Rh Rh Rh Rh Rh Rh Rh Rh Rh Rh Rh Rh Rh Rh Rh Rh Rh Rh Rh Rh Rh Rh Rh Rh Rh Rh Rh Rh Rh Rh Rh Rh Rh Rh Rh Rh Rh Rh Rh Rh Rh Rh Rh Rh Rh Rh Rh Rh Rh Rh Rh Rh Rh Rh Rh Rh Rh Rh Rh Rh Rh Rh Rh Rh Rh Rh Rh Rh Rh Rh Rh Rh Rh Rh Rh Rh Rh Rh Rh Rh Rh Rh Rh Rh Rh Rh Rh Rh Rh Rh Rh Rh Rh Rh Rh Rh Rh Rh Rh Rh Rh Rh Rh Rh Rh Rh Rh Rh Rh Rh Rh Rh Rh Rh Rh Sc", "lowest_form_A": [[1.34, 3.24, 0.0], [2.69, 1.21, 1.27], [2.69, 1.21, 26.48], [2.69, 7.7, 0.0], [4.03, 5.67, 1.27], [4.03, 5.67, 26.48], [4.03, 12.15, 0.0], [5.38, 10.12, 1.27], [5.38, 10.12, 26.48], [5.38, 7.7, 0.0], [6.72, 5.67, 1.27], [6.72, 5.67, 26.48], [6.72, 12.15, 0.0], [8.06, 10.12, 1.27], [8.06, 10.12, 26.48], [8.06, 7.7, 0.0], [9.41, 5.67, 1.27], [9.41, 5.67, 26.48], [9.41, 12.15, 0.0], [10.75, 10.12, 1.27], [10.75, 10.12, 26.48], [2.69, 3.65, 2.33], [1.34, 1.63, 3.51], [1.34, 4.05, 4.65], [2.68, 2.03, 5.8], [1.34, 0.0, 6.95], [1.34, 2.44, 8.1], [2.68, 0.42, 9.24], [2.66, 2.84, 10.4], [1.34, 0.87, 11.6], [2.76, 1.17, 13.87], [1.34, 0.87, 16.15], [2.66, 2.84, 17.34], [2.68, 0.42, 18.51], [1.34, 2.44, 19.65], [1.34, 0.0, 20.8], [2.68, 2.03, 21.95], [1.34, 4.05, 23.1], [1.34, 1.63, 24.24], [2.69, 3.65, 25.42], [4.03, 8.11, 2.33], [2.69, 6.08, 3.51], [2.69, 8.51, 4.65], [4.03, 6.48, 5.8], [2.68, 4.46, 6.95], [2.69, 6.89, 8.09], [4.03, 4.86, 9.24], [4.03, 7.29, 10.37], [2.66, 5.24, 11.58], [2.71, 7.73, 12.59], [4.01, 5.66, 13.87], [2.71, 7.72, 15.16], [2.66, 5.24, 16.17], [4.03, 7.29, 17.38], [4.03, 4.86, 18.5], [2.69, 6.89, 19.66], [2.68, 4.46, 20.8], [4.03, 6.48, 21.95], [2.69, 8.51, 23.1], [2.69, 6.08, 24.24], [4.03, 8.1, 25.42], [5.37, 12.56, 2.33], [4.03, 10.54, 3.51], [4.03, 12.97, 4.65], [5.36, 10.94, 5.81], [4.03, 8.92, 6.94], [4.03, 11.35, 8.1], [5.37, 9.32, 9.24], [5.37, 11.75, 10.37], [4.02, 9.74, 11.54], [4.01, 12.14, 12.61], [5.4, 10.14, 13.87], [4.01, 12.14, 15.14], [4.02, 9.75, 16.21], [5.37, 11.75, 17.38], [5.37, 9.31, 18.51], [4.03, 11.35, 19.65], [4.03, 8.92, 20.81], [5.36, 10.94, 21.94], [4.03, 12.97, 23.1], [4.03, 10.54, 24.24], [5.37, 12.56, 25.42], [6.72, 8.11, 2.33], [5.38, 6.08, 3.51], [5.37, 8.51, 4.65], [6.72, 6.48, 5.81], [5.37, 4.46, 6.95], [5.37, 6.89, 8.09], [6.72, 4.86, 9.24], [6.72, 7.3, 10.37], [5.36, 5.27, 11.56], [5.37, 7.71, 12.61], [6.69, 5.68, 13.87], [5.37, 7.71, 15.14], [5.36, 5.27, 16.19], [6.72, 7.3, 17.38], [6.72, 4.86, 18.51], [5.37, 6.89, 19.66], [5.37, 4.46, 20.8], [6.72, 6.48, 21.94], [5.37, 8.51, 23.1], [5.38, 6.08, 24.24], [6.72, 8.11, 25.42], [8.06, 12.56, 2.33], [6.72, 10.54, 3.51], [6.72, 12.97, 4.65], [8.06, 10.94, 5.8], [6.72, 8.91, 6.95], [6.72, 11.34, 8.09], [8.06, 9.32, 9.24], [8.06, 11.75, 10.37], [6.73, 9.72, 11.56], [6.72, 12.17, 12.61], [8.08, 10.12, 13.87], [6.72, 12.17, 15.14], [6.73, 9.72, 16.19], [8.06, 11.74, 17.38], [8.06, 9.32, 18.5], [6.72, 11.34, 19.66], [6.72, 8.91, 20.8], [8.06, 10.94, 21.95], [6.72, 12.97, 23.1], [6.72, 10.54, 24.24], [8.06, 12.56, 25.42], [9.4, 8.11, 2.33], [8.06, 6.09, 3.51], [8.06, 8.51, 4.65], [9.41, 6.48, 5.8], [8.06, 4.46, 6.94], [8.07, 6.89, 8.1], [9.41, 4.87, 9.24], [9.43, 7.3, 10.4], [8.07, 5.29, 11.54], [8.08, 7.69, 12.61], [9.32, 5.62, 13.87], [8.08, 7.69, 15.14], [8.07, 5.29, 16.21], [9.43, 7.3, 17.34], [9.41, 4.87, 18.51], [8.07, 6.89, 19.65], [8.06, 4.46, 20.81], [9.41, 6.48, 21.95], [8.06, 8.51, 23.1], [8.06, 6.09, 24.24], [9.4, 8.11, 25.42], [10.75, 12.56, 2.33], [9.4, 10.54, 3.51], [9.4, 12.96, 4.65], [10.75, 10.94, 5.8], [9.41, 8.92, 6.95], [9.41, 11.34, 8.09], [10.75, 9.33, 9.26], [10.75, 11.75, 10.38], [9.43, 9.69, 11.58], [9.38, 12.18, 12.59], [10.75, 10.36, 13.88], [9.38, 12.18, 15.16], [9.43, 9.69, 16.17], [10.75, 11.75, 17.36], [10.75, 9.33, 18.49], [9.4, 11.34, 19.66], [9.41, 8.92, 20.8], [10.75, 10.94, 21.95], [9.4, 12.97, 23.1], [9.4, 10.54, 24.24], [10.75, 12.56, 25.42], [1.34, 3.37, 13.84]], "top_of_the_easiest_route_A": [[1.34, 3.24, 0.0], [2.69, 1.21, 1.27], [2.69, 1.21, 26.48], [2.69, 7.7, 0.0], [4.03, 5.67, 1.27], [4.03, 5.67, 26.48], [4.03, 12.15, 0.0], [5.38, 10.12, 1.27], [5.38, 10.12, 26.48], [5.38, 7.7, 0.0], [6.72, 5.67, 1.27], [6.72, 5.67, 26.48], [6.72, 12.15, 0.0], [8.06, 10.12, 1.27], [8.06, 10.12, 26.48], [8.06, 7.7, 0.0], [9.41, 5.67, 1.27], [9.41, 5.67, 26.48], [9.41, 12.15, 0.0], [10.75, 10.12, 1.27], [10.75, 10.12, 26.48], [2.68, 3.65, 2.33], [1.34, 1.62, 3.51], [1.33, 4.04, 4.65], [2.67, 2.02, 5.8], [1.32, -0.01, 6.95], [1.33, 2.42, 8.11], [2.66, 0.39, 9.24], [2.66, 2.81, 10.41], [1.32, 0.76, 11.54], [2.75, 1.09, 13.83], [1.38, 0.92, 16.14], [2.73, 2.87, 17.45], [2.71, 0.44, 18.52], [1.36, 2.45, 19.66], [1.36, 0.02, 20.81], [2.7, 2.04, 21.96], [1.35, 4.07, 23.1], [1.35, 1.64, 24.24], [2.69, 3.65, 25.42], [4.03, 8.1, 2.33], [2.68, 6.08, 3.51], [2.67, 8.5, 4.65], [4.01, 6.47, 5.79], [2.67, 4.44, 6.95], [2.66, 6.87, 8.08], [4.0, 4.84, 9.25], [4.0, 7.28, 10.36], [2.67, 5.23, 11.57], [2.65, 7.66, 12.61], [4.01, 5.64, 13.9], [2.72, 7.74, 15.16], [2.73, 5.37, 16.29], [4.07, 7.35, 17.39], [4.07, 4.9, 18.52], [2.71, 6.92, 19.67], [2.7, 4.48, 20.81], [4.05, 6.5, 21.96], [2.7, 8.52, 23.1], [2.69, 6.09, 24.24], [4.04, 8.11, 25.42], [5.37, 12.56, 2.33], [4.02, 10.54, 3.51], [4.02, 12.96, 4.65], [5.35, 10.93, 5.8], [4.01, 8.9, 6.94], [4.02, 11.33, 8.08], [5.34, 9.3, 9.24], [5.33, 11.74, 10.4], [4.0, 9.72, 11.56], [3.98, 12.13, 12.8], [5.39, 10.13, 13.88], [2.26, 12.24, 14.98], [4.04, 9.81, 16.18], [5.38, 11.78, 17.36], [5.4, 9.35, 18.52], [4.06, 11.37, 19.67], [4.05, 8.94, 20.81], [5.39, 10.95, 21.96], [4.04, 12.98, 23.1], [4.04, 10.55, 24.24], [5.38, 12.57, 25.42], [6.71, 8.1, 2.33], [5.37, 6.08, 3.51], [5.36, 8.5, 4.64], [6.7, 6.47, 5.8], [5.35, 4.44, 6.94], [5.35, 6.87, 8.08], [6.68, 4.84, 9.24], [6.68, 7.27, 10.36], [5.33, 5.24, 11.58], [5.31, 7.68, 12.61], [6.68, 5.64, 13.89], [5.4, 7.72, 15.14], [5.38, 5.27, 16.2], [6.74, 7.31, 17.38], [6.75, 4.87, 18.51], [5.4, 6.91, 19.67], [5.4, 4.47, 20.81], [6.74, 6.5, 21.95], [5.39, 8.52, 23.1], [5.38, 6.09, 24.24], [6.72, 8.11, 25.42], [8.06, 12.56, 2.33], [6.71, 10.54, 3.51], [6.71, 12.96, 4.65], [8.04, 10.93, 5.8], [6.7, 8.9, 6.94], [6.69, 11.33, 8.09], [8.03, 9.3, 9.24], [8.02, 11.75, 10.36], [6.68, 9.71, 11.55], [6.7, 12.14, 12.63], [8.07, 10.09, 13.88], [6.7, 12.17, 15.15], [6.72, 9.75, 16.2], [8.09, 11.75, 17.37], [8.08, 9.33, 18.5], [6.74, 11.37, 19.66], [6.73, 8.94, 20.81], [8.07, 10.96, 21.95], [6.73, 12.98, 23.1], [6.73, 10.55, 24.24], [8.07, 12.57, 25.42], [9.4, 8.1, 2.33], [8.06, 6.08, 3.51], [8.05, 8.5, 4.65], [9.4, 6.47, 5.8], [8.04, 4.44, 6.94], [8.02, 6.87, 8.07], [9.38, 4.85, 9.23], [9.37, 7.27, 10.36], [8.04, 5.26, 11.55], [7.97, 7.66, 12.61], [9.33, 5.6, 13.86], [8.11, 7.71, 15.14], [8.09, 5.29, 16.2], [9.46, 7.32, 17.35], [9.43, 4.88, 18.5], [8.09, 6.91, 19.65], [8.08, 4.48, 20.81], [9.42, 6.5, 21.95], [8.07, 8.52, 23.1], [8.07, 6.09, 24.24], [9.41, 8.11, 25.42], [10.74, 12.56, 2.33], [9.4, 10.54, 3.51], [9.39, 12.96, 4.65], [10.73, 10.93, 5.8], [9.39, 8.9, 6.95], [9.38, 11.32, 8.09], [10.73, 9.3, 9.26], [10.72, 11.7, 10.36], [9.36, 9.72, 11.55], [9.37, 12.13, 12.61], [10.76, 10.17, 13.91], [9.42, 12.17, 15.15], [9.46, 9.7, 16.18], [10.78, 11.79, 17.38], [10.76, 9.35, 18.52], [9.42, 11.37, 19.66], [9.42, 8.94, 20.81], [10.76, 10.95, 21.96], [9.42, 12.98, 23.1], [9.41, 10.55, 24.24], [10.75, 12.56, 25.42], [1.2, 3.2, 12.76]]}, "run_times": ["search for forms and paths on the learned potential PET-MAD, 14 runs (107 to 168 atoms): 2 to 2,622 s each on 8 vCPUs (AMD EPYC, Intel Xeon).", "search for forms and paths on the learned potential PET-MAD, 2 runs (167 to 169 atoms): 1,641 to 8,966 s each on 16 vCPUs (AMD EPYC).", "force constants on the learned potential PET-MAD, from which DFT's optimiser starts, 13 runs (167 to 168 atoms): 52 to 251 s each on 8 vCPUs (AMD EPYC, Intel Xeon).", "r²SCAN relaxations of forms, paths and saddles in the DFT code, 14 runs (167 to 168 atoms): 14 to 89 s each on one H100.", "r²SCAN single point, with a search for lower electronic states, in the DFT code, 18 runs (107 to 168 atoms): 34 to 91 s each on one H100.", "PBEsol stresses of the perfect crystal, for its lattice, in the DFT code (1 atoms): 6 s on 16 vCPUs (AMD EPYC).", "PBEsol single point, with a search for lower electronic states, in the DFT code, 5 runs (167 to 168 atoms): 31 to 38 s each on one H100.", "RPBE stresses of the perfect crystal, for its lattice, in the DFT code (1 atoms): 5 s on 16 vCPUs (AMD EPYC).", "RPBE single point, with a search for lower electronic states, in the DFT code, 4 runs (167 to 168 atoms): 33 to 42 s each on one H100.", "r²SCAN single point, with a search for lower electronic states, in the DFT code, 2 runs (108 to 168 atoms): 39 to 84 s each on one H200.", "RPBE single point, with a search for lower electronic states, in the DFT code (168 atoms): 39 s on one H200.", "r²SCAN relaxations of forms, paths and saddles in the DFT code, 6 runs (107 to 108 atoms): 314 to 576 s each on 8 vCPUs (AMD EPYC 9755).", "PBEsol single point, with a search for lower electronic states, in the DFT code, 5 runs (107 to 108 atoms): 139 to 831 s each on 8 vCPUs (AMD EPYC, AMD EPYC 9755).", "RPBE single point, with a search for lower electronic states, in the DFT code, 5 runs (107 to 108 atoms): 259 to 467 s each on 8 vCPUs (AMD EPYC, AMD EPYC 9755)."]}